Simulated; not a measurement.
{"formula": "Fr2RhO3", "space_group": "Cmcm", "property": "altermagnetism and spin splitting", "method": {"name": "r²SCAN+rVV10", "program": "dft", "known_error": "Its classing of a given order agreed with a second analysis for all 137 antiferromagnets in our tests, so it is as sure as the calculated order and structure."}, "notes": ["These values belong to the calculated collinear order, which may well not be the real one, and another order would have others.", "The values leave out spin–orbit coupling.", "The remaining notes are on the crystal's structure and ground state.", "Nearly all the compounds of Fr from which the hull is built are copies of like elements' compounds, so a missing competing phase is likelier than usual.", "Without a U, the gap in r²SCAN+rVV10 of a compound with moments on an open d shell can be several times too narrow.", "The magnetic orders were compared without spin–orbit coupling, which is strong on Rh, and can change which is lowest.", "r²SCAN+rVV10 can choose the wrong magnetic order, or give one to a crystal that really has none."], "caution": "The crystal's structure or ground state is in some doubt; see the notes after the results.", "values": {"is_altermagnet": false, "largest_spin_moment_within_a_sphere_μB": 0.42}, "structure": {"cell": {"a": 6.753, "b": 12.026, "c": 8.282}, "sites": [["Fr", "4a", 0, 0, 0], ["Fr", "4c", 0, 0.3284, 0.25], ["Rh", "4c", 0, 0.6672, 0.25], ["O", "4c", 0, 0.8176, 0.25], ["O", "8g", 0.2366, 0.6059, 0.25]], "relaxed_in": "r²SCAN+rVV10", "starting_structure": "a guess, made by putting other elements into another crystal's structure, with its cell estimated from like compounds, by learned potentials and a fit to DFT's volumes"}, "ground_state": {"method": "r²SCAN+rVV10", "program": "dft", "energy_above_hull_meV_per_atom": 70, "magnetic_order": "antiferromagnetic", "kind_of_order_is_decided_in_this_method": false}, "notes_on_the_results": {"notes": ["In the calculated order, spins are opposed in all of the Rh–Rh pairs at 5.70 Å and in all at 5.77 Å. The real crystal's pattern can be another.", "It isn't an altermagnet, since an inversion takes one spin's atoms to the other's, which makes the two spins' bands the same at every k-point. None of the orders that were searched is one.", "The remaining notes are on the crystal's structure and ground state.", "The crystal's relaxation began in space group P6_3/mmc with 12 atoms in the primitive cell, and didn't keep that symmetry.", "Against the structure on which the magnetic orders were first compared, the lowest one's relaxation strains the crystal by up to 1.8% and shifts atoms by up to 0.19 Å."]}}